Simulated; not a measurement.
{"formula": "Li2Ba2CeS5", "space_group": "C2/m", "property": "orbital make-up of the electronic states", "method": {"name": "r²SCAN, with Löwdin's projections of the states", "program": "our DFT code", "known_error": "In our tests on 61 crystals, our DFT code and VASP agreed within 0.05 eV on a centre and 1 point on a share nine times in ten, but another choice of orbitals often changes a share by 10 to 60% of itself, and typically moves a centre by 0.1 eV, or by 0.3 for an early metal's d and 0.7 for a metal's p."}, "notes": ["Our DFT code projects the states on free atoms' orbitals, made orthogonal by Löwdin's method, and our own script averages over energy, so counts and shares are approximate.", "A shell's centre is the mean energy of the middle 80% of its filled states, over all its element's atoms, and its marks are the means around their 10% and 90% points. Its count includes its share of the bonds, so a formally empty shell has one too.", "Energies are from the valence-band top, and states are counted down to −12 eV, or −17 for Ba 5p, Ce 5d and S 3p. A shell may have gaps between its marks, so its centre is a mean and needn't be a level. Weight in a distant band can pull a mark far out, and the centre too.", "The shares of the highest filled and the lowest empty state are means over any states that are degenerate with them. Those within 0.3 eV can differ, since a flatter band nearby can outweigh that state.", "The rest of the states lies in shells that aren't named, such as most elements' outer s, or in no orbital, as between the atoms. Most metals' empty p shells aren't projected on, so their neighbours' counts and shares take in part of that weight.", "The empty d shell of Ba is projected on for the shares, and not for the counts.", "The d shells of Ba and Ce are wide enough to take in part of the neighbours' states, so their weight in the filled states can be too high.", "These states are calculated without spin–orbit coupling, which would split Ba 5p and Ce 4f.", "The remaining notes are on the crystal's structure and ground state.", "r²SCAN leaves the 4f electron of trivalent Ce at the Fermi level, which can make an insulator a metal. A partly filled 4f shell has several states in r²SCAN, and a calculation can end in one that is up to 0.1 eV per atom above the lowest.", "The gap in r²SCAN is typically 20 to 30% too narrow, by our tests."], "caution": "The crystal's structure or ground state is in some doubt; see the notes after the results.", "values": {"filled_shells": {"Ba 5p": {"electrons_per_atom": 6.0, "centre_eV": -11.69, "lower_mark_eV": -12.3, "upper_mark_eV": -10.5}, "Ce 5d": {"electrons_per_atom": 2.2, "centre_eV": null, "lower_mark_eV": null, "upper_mark_eV": -1.1}, "Ce 4f": {"electrons_per_atom": 1.0, "centre_eV": -0.69, "lower_mark_eV": -1.6, "upper_mark_eV": -0.2}, "S 3p": {"electrons_per_atom": 5.1, "centre_eV": -1.23, "lower_mark_eV": -2.3, "upper_mark_eV": -0.3}}, "shares_within_0.3_eV_of_the_valence_band_top_percent": {"S 3p": 84, "Ce 4f": 8, "Ba 5d": 5, "Ce 5d": 1, "the rest": 3}, "shares_within_0.3_eV_of_the_conduction_band_bottom_percent": {"Ce 4f": 97, "S 3p": 2, "Ba 5d": 1, "Ce 5d": 1}, "shares_of_the_highest_filled_state_percent": {"S 3p": 70, "Ce 4f": 26, "Ba 5d": 1, "the rest": 2}, "shares_of_the_lowest_empty_state_percent": {"Ce 4f": 98, "Ba 5d": 1, "S 3p": 1, "the rest": 1}}, "structure": {"cell": {"a": 13.707, "b": 4.205, "c": 9.71, "beta": 118.17}, "sites": [["Li", "4i", 0.4293, 0, 0.6763], ["Ba", "4i", 0.172, 0, 0.7133], ["Ce", "2a", 0, 0, 0], ["S", "2d", 0, 0.5, 0.5], ["S", "4i", 0.1542, 0, 0.2997], ["S", "4i", 0.3943, 0, 0.065]], "relaxed_in": "r²SCAN", "starting_structure": "a guess, made by putting other elements into another crystal's structure, and relaxing or resizing it with learned potentials"}, "ground_state": {"method": "r²SCAN", "program": "our DFT code", "energy_above_hull_meV_per_atom": 0, "magnetic_order": "none"}, "notes_on_the_results": {"notes": ["Part of Ce 5d lies far down, among the s bands, which pull its lower mark down to −11.2 eV, and can pull its centre too, which comes out at −3.11 eV, so neither is given as a value.", "The highest energy at which Ba 5p holds most of the states is −11.39 eV, with no empty range between that and the next filled states.", "The remaining notes are on the crystal's structure and ground state.", "Its Ce comes out tetravalent, with no moment, which is doubtful in a compound without N, O, F or Cl: in our tests Ce was trivalent in all 30 such compounds that had a gap and a measured structure, though most of their formulas ask for that. So the real crystal, if it exists, may have moments on Ce, and then a narrower gap or none, whatever the method's usual error."]}, "run_times": {"this_property": ["Our DFT code, r²SCAN single point with density of states, 2 runs (10 atoms, 7×7×7 k-mesh, 15×15×15 k-mesh for the density of states): 2.0 to 2.3 min each on 16 vCPUs (Intel Xeon).", "Of these, the runs added for the analysis of the shells (methods run: r²SCAN) used 36 vCPU-minutes.", "Of these, the runs added for the analysis of the band edges (methods run: r²SCAN) used 32 vCPU-minutes.", "A calculation may also rest on runs that weren't added for it."]}}